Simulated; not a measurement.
{"property": "binding of a point defect to a dislocation", "host": "Pt", "host_structure": "fcc", "dislocation": "1/2⟨110⟩ 60° dislocation", "burgers_vector": "1/2⟨110⟩, 2.77 Å long", "line": "⟨110⟩", "glide_plane": "{111}", "defect": "Mg in place of Pt", "series": ["Substitutes for Pt, and its vacancy, at the 1/2⟨110⟩ 60° dislocation in Pt, by defect", "Mg in place of Pt at the dislocations of Pt, by dislocation", "Substitutional Mg at the 1/2⟨110⟩ 60° dislocation in fcc elements, by host"], "definition": "The defect's energy in the perfect crystal less that at its best place found at the core, each over the same cell without it, so that a positive value means attraction. The defect is defined by the atoms added and removed, and may take any shape.", "cell": "A periodic cell of 630 atoms, 8.3 Å long along the line, has two straight dislocations of opposite sign. Each lies 22 Å from the nearest other, and the cell was strained to cancel its mean normal stresses across the line, which leaves shear stresses of up to 0.9 GPa. Like dislocations repeat every 42 Å on a glide plane, which makes a split or spread core narrower than a lone one. One dislocation takes the defect.", "method": "Plane-wave PAW DFT in our DFT code, at 0 K, with no vibrations or spin–orbit coupling. Every run has a cutoff of 330 eV (the middle of its fade, and below the program's default for many elements), with our DFT code's larger frozen core for Pt, and Gaussian smearing of 0.25 eV. PBEsol relaxed the structures, at its own lattice. The values in r²SCAN and RPBE are single points on those, scaled to each one's own volume. Each supercell's energy follows our DFT code's search for lower electronic states, magnetic ones included. The reference is a perfect supercell of 243 atoms with the same length along the line. Forces are under 0.02 eV/Å, with the atoms over 11 Å across the line from the defect held, on a 1×1×2 k-mesh that is shifted by a quarter step. Half-shifted meshes of 2×2×8 and 3×3×8 in the two cells, run from the same moments with no new search, change PBEsol's binding by -0.01 eV, which is added to each method's value. They also decide between places within 0.08 eV.", "search": "At the core the learned potential PET-MAD made 37 relaxations, from unlike sites and from random leaps. DFT relaxed 6 structures: the lowest of those and some sites picked for their strain or bonding. The perfect crystal was searched likewise, with 1 in DFT.", "known_errors": "This kind of calculation narrowly missed its check against measurements. r²SCAN gave 9 of 13 bindings within a factor of 1.5 (median error 18%), while H in Al, N in Fe, O in Ta and Ag in Al were 36 to 70% too weak. Differences between like cases had 13 of 16 signs right, but a median error of 53%, where 50% was allowed. That covers only the hosts Al, Fe, Ni, Cu, Ag, Ta and W. In a test with embedded-atom potentials, this cell bound a vacancy 15% more strongly in Al and 26% more strongly in Cu than a cell over twice as wide. In 5 DFT repeats, a line at least half as long again changed the binding by 0.015 eV (3%) on average. In 11 random cases, a search twice as wide and from another seed changed none by over 0.03 eV (3%). On nine bindings in Al, Cu, Mo and W, eight of them in smaller cells, r²SCAN in VASP differed by 0.012 eV (2%) on average, and by at most 0.035 eV (9%). On 27 in Al, Nb and Ta it differed by 0.029 eV (4%) on average, and most for Fe, whose moments differed too: by 0.12 eV (14%) in Ta, and by 0.23 eV in Nb, where our DFT code found no binding. In 58 tests of r²SCAN, PBEsol and RPBE on small cells, these settings gave forces within 0.5% of those at 600 eV with the default cores.", "binding_energy_eV": {"PBEsol": 0.08, "r²SCAN": 0.02, "RPBE": 0.06}, "agreement": "At least one is within 0.03 eV of zero, so the sign is unsure. They span 0.06 eV, or 112% of their mean size.", "by_place": {"about": "PBEsol's binding at each unlike place that it relaxed, on the relaxations' mesh, plus the finer meshes' change of the best place's binding. So the other rows can be 0.1 eV off.", "columns": ["x from the core's middle (Å)", "y", "the clean site's volume (% over the crystal's)", "nearest atoms", "binding (eV)"], "rows": [[1.0, 1.9, 7.7, "12 Pt at 2.67–3.30 Å", 0.08], [1.8, -5.0, -1.1, "12 Pt at 2.69–2.78 Å", -0.01], [-7.7, -11.7, -0.2, "12 Pt at 2.73–2.78 Å", -0.01, "between the dislocations"], [5.7, -2.5, -0.8, "12 Pt at 2.67–2.79 Å", -0.02], [2.6, -0.3, -0.4, "12 Pt at 2.59–3.07 Å", -0.23], [-2.1, -0.3, -1.8, "12 Pt at 2.59–3.12 Å", -0.26]]}, "structures_in_PBEsol": {"about": "Of the main states. Atoms are given in Å from the guest, with z along the line, and at the core y normal to {111}. The crystal's nearest neighbours are 2.77 Å apart. A Löwdin charge depends on its basis, and suits only a comparison of the two places.", "clean_core": {"atoms_unlike_the_crystal's_by_common_neighbour_analysis_in_2.77_ang_of_line": {"hcp": 4, "other": 3}}, "at_the_core": {"ang_from_the_core's_middle": 2.1, "side": "away from the extra half-plane (stretched)", "clean_site's_Voronoi_volume_percent_over_the_crystal's": 7.7, "nearest_atoms": "12 Pt at 2.67–3.30 Å", "ang_off_its_site": 0.04, "host_atoms_that_moved_over_0.3_bonds": 0, "Lowdin_charge_e": 1.15, "moment_added_to_the_cell_muB": 0.0, "atoms": ["Mg 0.00 0.00 0.00", "Pt -0.70 -2.26 1.23", "Pt -0.99 2.17 -1.25", "Pt -0.06 0.02 -2.74", "Pt 1.61 2.18 0.50", "Pt -0.07 0.01 2.76", "Pt 1.58 -2.29 -0.28", "Pt -0.98 2.17 1.50", "Pt 2.71 0.05 -0.77", "Pt -0.70 -2.28 -1.55", "Pt -2.67 -0.01 1.34", "Pt -2.67 0.00 -1.44", "Pt 2.63 0.07 1.98", "Pt 1.59 2.16 -2.26", "Pt 1.56 -2.29 2.49", "Pt -2.95 -2.32 -0.11", "Pt 1.56 -2.28 -3.03", "Pt -3.52 2.18 0.02"]}, "in_the_perfect_crystal": {"nearest_atoms": "12 Pt at 2.74–2.76 Å", "ang_off_its_site": 0.0, "host_atoms_that_moved_over_0.3_bonds": 0, "Lowdin_charge_e": 1.15, "moment_added_to_the_cell_muB": 0.0, "atoms": ["Mg 0.00 0.00 0.00", "Pt 0.00 0.00 -2.74", "Pt 0.00 0.00 2.74", "Pt -1.59 -2.24 0.00", "Pt 1.59 2.24 0.00", "Pt 0.80 -2.25 -1.38", "Pt -0.80 2.25 1.38", "Pt 2.39 0.00 1.38", "Pt -2.39 0.00 -1.38", "Pt 2.39 0.00 -1.38", "Pt -2.39 0.00 1.38", "Pt 0.80 -2.25 1.38", "Pt -0.80 2.25 -1.38", "Pt 1.59 2.26 -2.77", "Pt -1.59 -2.26 2.77", "Pt -1.60 -2.26 -2.77", "Pt 1.60 2.26 2.77", "Pt 3.19 -2.26 0.00", "Pt -3.19 2.26 0.00"]}}, "run_times": ["PBEsol relaxation of the host alone in the dipole's cell, with a search for lower electronic states, in our DFT code (630 atoms): 167 s on one H200.", "a search of a defect's sites and shapes, with the learned potential PET-MAD, 2 runs (243 to 630 atoms): 77 to 260 s each on 16 vCPUs (Intel Xeon).", "PBEsol relaxation of the defect in the dipole's cell, with a search for lower electronic states, in our DFT code, 6 runs (630 atoms): 164 to 187 s each on one H100.", "PBEsol single point of the host alone in the dipole's cell, on a finer mesh, in our DFT code (630 atoms): 90 s on one H200.", "PBEsol single point of the defect in the dipole's cell, on a finer mesh, in our DFT code (630 atoms): 187 s on one H100.", "r²SCAN single point of the defect in the dipole's cell, with a search for lower electronic states, in our DFT code (630 atoms): 272 s on one H100.", "r²SCAN single point of the host alone in the dipole's cell, with a search for lower electronic states, in our DFT code (630 atoms): 267 s on one H100.", "RPBE single point of the defect in the dipole's cell, with a search for lower electronic states, in our DFT code (630 atoms): 142 s on one H100.", "RPBE single point of the host alone in the dipole's cell, with a search for lower electronic states, in our DFT code (630 atoms): 136 s on one H100.", "PBEsol relaxation of the host alone in the perfect supercell, with a search for lower electronic states, in our DFT code (243 atoms): 576 s on 16 vCPUs (AMD EPYC).", "PBEsol relaxation of the defect in the perfect supercell, with a search for lower electronic states, in our DFT code (243 atoms): 27 s on one H100.", "PBEsol single point of the host alone in the perfect supercell, on a finer mesh, in our DFT code (243 atoms): 25 s on one H200.", "PBEsol single point of the defect in the perfect supercell, on a finer mesh, in our DFT code (243 atoms): 26 s on one H100.", "r²SCAN single point of the defect in the perfect supercell, with a search for lower electronic states, in our DFT code (243 atoms): 40 s on one H100.", "r²SCAN single point of the host alone in the perfect supercell, with a search for lower electronic states, in our DFT code (243 atoms): 1,167 s on 16 vCPUs (AMD EPYC).", "RPBE single point of the defect in the perfect supercell, with a search for lower electronic states, in our DFT code (243 atoms): 23 s on one H100.", "RPBE single point of the host alone in the perfect supercell, with a search for lower electronic states, in our DFT code (243 atoms): 668 s on 16 vCPUs (AMD EPYC)."]}